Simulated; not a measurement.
{"property": "cleavage with guests", "host": "Ir", "host_structure": "fcc", "plane": "(1 1 1)", "guest": "In on Ir sites", "coverage": "3.91 per nm², which is 1 in 4 of the plane's own cells", "series": ["The cleavage of fcc Ir on (1 1 1), with guests on Ir sites, 1 in 4 cells", "The cleavage of fcc Ir on (1 1 1), with In on Ir sites"], "definition": "The guests lie in an ordered sheet at the cut. The work of separation is the energy to part the crystal at a cut, per unit area, and so is the sum of the two new faces' energies. The rigid one moves the two sides apart with no atom relaxed, and the traction is its slope with the opening. The relaxed work's change for each guest is the guest's energy on the new face less that in the crystal, which is the segregation energy in Rice and Wang's theory of embrittlement. A negative one weakens the crystal. The number of guests is fixed, as in a fast fracture, and every cell is neutral. The relaxed work takes them from their lowest form in the crystal to their lowest on a face, and the rigid one parts the crystal as it has relaxed around them. The rigid values are those of one cut. The cut one layer further along, or one that leaves the guests on the other half, can be weaker. Other defects of the same atoms in the crystal, such as an interstitial guest beside a vacancy, weren't searched, and may be lower. The z axis is the plane's normal, so a slab's upper face is (1 1 1).", "method": "r²SCAN in VASP 6.6.1 (a patched build), on 28 sites that are 15.5 Å thick, in a cell of 5.44 × 5.44 Å at 60°, with about 12.5 Å of vacuum once they're apart. The learned potential PET-MAD ranked the plane's cuts, of which r²SCAN's lowest was taken, and searched the clean faces for a reconstruction in this cell. It then relaxed the guest from the faces' outermost Ir sites, and from each sort of Ir site in the crystal, in 22 relaxations. r²SCAN relaxed the lowest forms, and every value and structure here is DFT's. In the crystal the plane's lattice and the cell's lean were held, and its height relaxed on the coarser mesh, so the traction at no opening isn't quite zero. The guest was given no moment of its own in its relaxations. In the guest's relaxations, the host's own atoms were given moments only on a face whose clean form has some. Proposed forms in which a layer peels off, or a whole dense plane of a clean face slides onto other sites, were left out, since in a metastable crystal they begin another phase. The slab's middle, with 4 of its atoms, was held as in the crystal. The rest was relaxed on 25 k-points, and the energy is on 75 k-points, with Methfessel–Paxton smearing of 0.16 eV and, where its faces differ, a dipole correction. A relaxation had that only if the slab has a gap and its two vacuum levels differ by over 1 eV. The closed cell has the same points in the plane, and its cut was opened by lengthening its third vector, with fewer points along that as it opens, which can move the curve's tail by up to 3% of the work. All values are from plane waves to 600 eV and the PAW datasets Ir_sv_GW and In_d_GW. Stresses were corrected for the basis's Pulay stress. Moments, parallel on each face, were tried on any d elements among the atoms that lose bonds. A magnetic state is given if it's over 4 meV lower, so where moments are just setting in, a traction can be too high by a few per cent of the peak. PBEsol, RPBE and r²SCAN+rVV10 repeated the key energies, and the traction at r²SCAN's peak, as single points on its structures, strained to their own lattices, but for r²SCAN+rVV10, which is on r²SCAN's. The other functionals had the starting moments of r²SCAN's magnetic states, and tried no others. Bader's charges are from critic2. Neighbours are listed out to 3.32 Å, or to 1.22 times the nearest one's distance if that is more, and gaps are those on the k-mesh. There is no spin–orbit coupling, zero-point motion or temperature.", "known_errors": "On the cases calculated so far, the main method missed its check against published measurements, most of them taken from abstracts or at second hand: against solutes' measured enthalpies of segregation to elements' surfaces, the sign was right in 63 of 69. The size was off by 85% (0.33 eV) at the median of 30, and typically 1.7 times the measured one, and the order was right in 87% of the pairs whose measurements differ by over 30%. In a few tests, a finer k-mesh, a thicker slab or single points in a second code, our DFT code, moved a guest's change in the relaxed work by about 0.01 eV, or under 1% of its cell's work. A harder search of 9 random cases moved none by over 0.01 eV. Those forms are included, but a face, or a guest on a site, may have a lower one too. The changes in the rigid work and the traction depend far more on the guest's form, and on how it lies to the cut: with N in AlN, two equally low forms give the first as 0.0 and −1.0 eV. ", "change_in_the_relaxed_work_eV_per_guest": {"r2SCAN": -1.56, "PBEsol": -1.63, "RPBE": -1.55, "r2SCAN+rVV10": -1.61}, "agreement_on_that_change": "The methods agree on the sign. They span 0.08 eV, or 5% of their mean size.", "change_in_the_relaxed_work_percent": {"r2SCAN": -19.4, "PBEsol": -19.3, "RPBE": -22.8, "r2SCAN+rVV10": -17.1}, "change_in_the_rigid_work_eV_per_guest": {"r2SCAN": -0.88, "PBEsol": -0.95, "RPBE": -0.85, "r2SCAN+rVV10": -0.94}, "change_in_the_peak_traction_percent": {"r2SCAN": -12.6, "PBEsol": -13.3, "RPBE": -14.2, "r2SCAN+rVV10": -12.1}, "agreement_on_the_traction's_change": "The methods agree on the sign. They span 2.1 percentage points, or 16% of their mean size.", "relaxed_work_of_separation_J_per_m2": {"with_guests": {"r2SCAN": 4.06, "PBEsol": 4.3, "RPBE": 3.2, "r2SCAN+rVV10": 4.89}, "clean": {"r2SCAN": 5.04, "PBEsol": 5.33, "RPBE": 4.15, "r2SCAN+rVV10": 5.9}}, "peak_traction_GPa": {"with_guests": {"r2SCAN": 37.1, "PBEsol": 38.8, "RPBE": 32.0, "r2SCAN+rVV10": 39.6}, "clean": {"r2SCAN": 42.5, "PBEsol": 44.7, "RPBE": 37.3, "r2SCAN+rVV10": 45.1}}, "cut": {"bonds_broken_in_the_cell": "12 Ir–Ir of 2.72 Å", "outermost_atoms": "4 Ir on both faces", "gap_between_its_atomic_planes_ang": 2.22}, "perfect_crystal_r2SCAN": {"space_group": "Fm-3m (225)", "conventional_cell_to_which_the_indices_refer": {"a_ang": 3.843}, "atoms": [{"element": "Ir", "neighbours_ang": "12 Ir at 2.718", "bader_charge_e": 0.0}]}, "guest_in_the_crystal_r2SCAN": {"distance_from_the_cut's_middle_ang": 1.14, "neighbours_ang": "6 Ir at 2.718, 6 Ir at 2.786", "bader_charge_e": 1.11, "expansion_along_the_normal_on_the_coarser_mesh_ang": 0.11, "that_on_the_finer_mesh_estimated_from_its_remaining_stress_ang": 0.09, "starts_on_the_coarser_mesh": [{"start": "one of the search's", "ended": "as the one given"}], "structure": {"cell_ang": [[5.435, 0.0, 0.0], [2.718, 4.707, 0.0], [-2.718, -1.569, 15.644]], "atoms_ang": ["Ir 1.359 0.785 1.103", "Ir 2.717 1.569 3.362", "Ir 4.077 2.354 5.587", "Ir 5.434 3.138 7.819", "Ir 6.794 3.923 10.008", "Ir 8.131 4.695 12.243", "Ir 2.696 3.151 1.167", "Ir 4.077 3.923 3.362", "Ir 5.434 4.708 5.590", "Ir 6.794 5.493 7.819", "Ir 8.153 6.277 10.048", "Ir 9.512 7.086 12.243", "Ir 10.871 7.845 14.527", "Ir 4.077 0.759 1.167", "Ir 5.436 1.569 3.362", "Ir 6.794 2.352 5.590", "Ir 8.154 3.138 7.819", "Ir 9.512 3.922 10.048", "Ir 10.893 4.695 12.243", "Ir 12.230 5.492 14.527", "Ir 5.457 3.151 1.167", "Ir 6.794 3.923 3.402", "Ir 8.154 4.708 5.590", "Ir 9.512 5.492 7.823", "Ir 10.872 6.277 10.048", "Ir 12.230 7.061 12.307", "Ir 13.589 7.845 14.527", "In 9.512 5.492 14.527"]}}, "guest_on_a_face_r2SCAN": {"face": "upper", "height_over_the_host's_outermost_atom_ang": 0.7, "neighbours_ang": "6 Ir at 2.807, 3 Ir at 3.248", "bader_charge_e": 0.81, "work_function_eV": {"upper_face": 4.78, "lower_face": 5.53}, "starts_on_the_coarser_mesh": [{"start": "one of the search's", "ended": "as the one given"}], "structure": {"cell_ang": [[5.435, 0.0, 0.0], [2.718, 4.707, 0.0], [0.0, 0.0, 25.8]], "atoms_ang": ["Ir 1.359 0.784 6.297", "Ir 2.720 1.570 8.460", "Ir 4.077 2.353 10.675", "Ir 5.436 3.138 12.907", "Ir 6.795 3.922 15.111", "Ir 8.164 4.713 17.346", "Ir 2.716 3.139 6.300", "Ir 4.077 3.921 8.460", "Ir 5.435 4.707 10.675", "Ir 6.795 5.491 12.907", "Ir 8.154 6.276 15.131", "Ir 9.512 7.048 17.346", "Ir 10.874 7.844 19.494", "Ir 4.077 0.782 6.300", "Ir 5.434 1.570 8.460", "Ir 6.795 2.352 10.675", "Ir 8.154 3.138 12.907", "Ir 9.512 3.923 15.131", "Ir 10.861 4.713 17.346", "Ir 12.230 5.494 19.494", "Ir 5.438 3.139 6.300", "Ir 6.795 3.922 8.468", "Ir 8.155 4.707 10.675", "Ir 9.512 5.491 12.907", "Ir 10.871 6.276 15.131", "Ir 12.230 7.061 17.376", "Ir 13.587 7.844 19.494", "In 9.512 5.491 20.197"]}}, "clean_slab_r2SCAN": {"work_function_eV": 5.52, "largest_move_from_the_crystal's_sites_ang": 0.06}, "rigid_opening_with_guests_r2SCAN": {"columns": ["opening_ang", "energy_J_per_m2", "traction_GPa"], "rows": ["0 | 0.0 | 0.32", "0.25 | 0.49 | 32.2", "0.45 | 1.203 | 37.1", "0.65 | 1.922 | 34.1", "0.9 | 2.685 | 26.8", "1.4 | 3.672 | 13.7", "2.2 | 4.307 | 4.01", "apart | 4.567 | –"]}, "rigid_opening_clean_r2SCAN": {"columns": ["opening_ang", "energy_J_per_m2", "traction_GPa"], "rows": ["0 | 0.0 | 0.13", "0.25 | 0.559 | 36.9", "0.45 | 1.374 | 42.5", "0.65 | 2.193 | 38.8", "0.9 | 3.059 | 30.3", "1.4 | 4.162 | 15.0", "2.2 | 4.844 | 4.21", "apart | 5.117 | –"]}, "run_times": ["r²SCAN relaxation of the crystal, in VASP (1 atoms): 229 s on 16 vCPUs (AMD EPYC).", "a search of cuts and their faces on the learned potential PET-MAD (7 atoms): 72 s on 16 vCPUs (Intel Xeon).", "r²SCAN relaxation of a slab, in VASP (7 atoms): 129 s on 16 vCPUs (AMD EPYC).", "r²SCAN trial of moments, in VASP (7 atoms): 237 s on 16 vCPUs (Intel Xeon).", "r²SCAN relaxation of a slab, from a shake, in VASP (7 atoms): 463 s on 16 vCPUs (Intel Xeon).", "a search of faces in a wider cell on the learned potential PET-MAD (28 atoms): 228 s on 16 vCPUs (AMD EPYC).", "r²SCAN relaxation of a slab, in VASP, 2 runs (28 atoms): 318 to 1,599 s each on 32 vCPUs (AMD EPYC).", "r²SCAN trial of moments, in VASP (28 atoms): 802 s on 32 vCPUs (AMD EPYC).", "r²SCAN relaxation of a slab, from a shake, in VASP (28 atoms): 2,228 s on 32 vCPUs (AMD EPYC).", "a search of a guest's sites on the learned potential PET-MAD (28 atoms): 70 s on 16 vCPUs (Intel Xeon).", "r²SCAN single point of the closed cell, in VASP, 3 runs (28 atoms): 291 to 842 s each on 32 vCPUs (AMD EPYC).", "r²SCAN single point of a slab, in VASP, 4 runs (28 atoms): 867 to 26,540 s each on 32 vCPUs (AMD EPYC, Intel Xeon).", "r²SCAN single point of a partly opened cut, in VASP, 12 runs (28 atoms): 610 to 2,491 s each on 32 vCPUs (AMD EPYC, Intel Xeon).", "PBEsol relaxation of the crystal, in VASP (1 atoms): 30 s on 16 vCPUs (AMD EPYC).", "PBEsol single point of the closed cell, in VASP, 2 runs (28 atoms): 295 to 327 s each on 32 vCPUs (AMD EPYC, Intel Xeon).", "PBEsol single point of a slab, in VASP, 4 runs (28 atoms): 320 to 5,351 s each on 32 vCPUs (AMD EPYC, Intel Xeon).", "PBEsol single point of a partly opened cut, in VASP, 2 runs (28 atoms): 283 to 565 s each on 32 vCPUs (AMD EPYC, Intel Xeon).", "RPBE relaxation of the crystal, in VASP (1 atoms): 33 s on 16 vCPUs (AMD EPYC).", "RPBE single point of the closed cell, in VASP, 2 runs (28 atoms): 279 to 453 s each on 32 vCPUs (AMD EPYC).", "RPBE single point of a slab, in VASP, 4 runs (28 atoms): 313 to 4,023 s each on 32 vCPUs (AMD EPYC, Intel Xeon).", "RPBE single point of a partly opened cut, in VASP, 2 runs (28 atoms): 412 to 711 s each on 32 vCPUs (AMD EPYC).", "r²SCAN+rVV10 single point of the closed cell, in VASP, 2 runs (28 atoms): 389 to 826 s each on 32 vCPUs (AMD EPYC, Intel Xeon).", "r²SCAN+rVV10 single point of a slab, in VASP, 4 runs (28 atoms): 949 to 1,522 s each on 32 vCPUs (AMD EPYC, Intel Xeon).", "r²SCAN+rVV10 single point of a partly opened cut, in VASP, 2 runs (28 atoms): 936 to 1,120 s each on 32 vCPUs (AMD EPYC, Intel Xeon).", "r²SCAN relaxation of the crystal with its guest, in VASP (28 atoms): 1,295 s on 32 vCPUs (AMD EPYC)."]}